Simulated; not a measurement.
{"formula": "Mg4PuN5", "space_group": "I4/m", "property": "effective masses", "method": {"name": "r²SCAN without spin–orbit coupling or phonons, as the bare bands' conductivity masses, averaged over each edge's carriers at 300 K", "program": "The DFT code and BoltzTraP2 26.3.1", "known_error": "We have no test on magnets or on f bands, whose masses depend strongly on the functional."}, "notes": ["A carrier's mass is the harmonic mean over directions.", "The distance to the next band is the least at one k-point, among the states within 0.1 eV of the edge.", "The moments are held in their order, which a real crystal may have lost at 300 K. Another order, even of nearly the same energy, can halve or double a heavy mass.", "The magnetic cell is 4 times as large as the crystal's primitive cell. That folds the bands, so the next band can be the same one, brought from another wavevector.", "In reality an actinide's 5f bands are much changed by spin–orbit coupling and by correlation, which are left out, so the figures for any edge that is made of them are only a rough guide.", "The remaining notes are on the crystal's structure and ground state.", "A partly filled 5f shell has several states in r²SCAN, and a calculation can end in one that is up to 0.1 eV per atom above the lowest, with another gap and another ranking of the magnetic orders.", "r²SCAN puts the filled 5f levels of plutonium too high and the empty ones too low, so the real gap may be much wider than r²SCAN's.", "With spin–orbit coupling a gap in r²SCAN is usually too narrow, so it needn't be nearer the real one than the gap without.", "r²SCAN can choose the wrong magnetic order, or give one to a crystal that really has none."], "caution": "Some of these results are doubtful; see the notes after them.", "values": {"electron_mass_mₑ": 2.8, "electron_masses_by_direction_mₑ": {"in the ab plane": 4.7, "along c": 1.5}, "electron_density_of_states_mass_mₑ": 7.5, "effective_density_of_conduction_states_at_300_K_per_cm3": 5.2e+20, "distance_to_the_next_conduction_band_of_its_spin_eV": 0.0, "hole_mass_mₑ": 2.3, "hole_masses_by_direction_mₑ": {"in the ab plane": 1.9, "along c": 4.3}, "hole_density_of_states_mass_mₑ": 6.0, "effective_density_of_valence_states_at_300_K_per_cm3": 3.7e+20, "distance_to_the_next_valence_band_of_its_spin_eV": 0.0}, "structure": {"cell": {"a": 6.914, "c": 4.528}, "sites": [["Mg", "8h", 0.199, 0.4031, 0], ["Pu", "2a", 0, 0, 0], ["N", "2b", 0, 0, 0.5], ["N", "8h", 0.0877, 0.7178, 0]], "relaxed_in": "r²SCAN", "starting_structure": "a guess, made by putting other elements into another crystal's structure, and relaxing or resizing it with learned potentials"}, "ground_state": {"method": "r²SCAN", "program": "dft", "energy_above_hull_meV_per_atom": 0, "magnetic_order": "antiferromagnetic"}, "notes_on_the_results": {"notes": ["Two bands of one spin meet at the conduction bottom, to within 5 meV.", "The gap of these bands, 1.21 eV, is well under HSE06's, 2.26, so their edges may be other states than the real ones, or have other shapes.", "The remaining notes are on the crystal's structure and ground state.", "The ground state's moments on plutonium are the spins alone, without the orbital moments that spin–orbit coupling brings. The real moments on plutonium, and their order, may be quite different, or they may vanish.", "The ground state's band edges weren't searched for again with spin–orbit coupling, so its gap with that may be too wide."]}, "run_times": {"this_property": ["r²SCAN single point with band energies, 7 runs (40 atoms, 96 k-points, spin-polarised): from 77 s (bands at 1 k-point) to 7.3 min (bands at 259 k-points) on 16 vCPUs (Intel Xeon), summing to 31 min.", "BoltzTraP2, band interpolation and Boltzmann transport (40 atoms, 28 bands, 505 irreducible k-points): 18 s on 4 vCPUs (AMD EPYC).", "Together these used 8.4 vCPU-hours."]}}